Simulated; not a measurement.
{"formula": "Y3PdIn2Al3", "space_group": "P-62m", "property": "plasma frequency and Fermi velocity", "method": {"name": "r²SCAN", "program": "The DFT code and BoltzTraP2 26.3.1", "known_error": "In our tests on 28 metals, its plasma frequencies missed the measured ones by 13% in the median and were mostly too high, most of all in the magnets Fe and FeSn, at 1.7 and 2.6 times the measured."}, "notes": ["BoltzTraP2 interpolated the bands from 231 irreducible k-points. The sums over the Fermi surface are at 300 K, without spin–orbit coupling. The plasma frequency is Drude's, unscreened. All electrons are taken to have one mean free path λ, which isn't calculated. Correlations that make electrons heavier are left out."], "structure": {"cell": {"a": 7.175, "c": 4.424}, "sites": [["Y", "3f", 0.4049, 0, 0], ["Pd", "1a", 0, 0, 0], ["In", "2d", "1/3", "2/3", 0.5], ["Al", "3g", 0.7746, 0, 0.5]], "relaxed_in": "r²SCAN", "starting_structure": "a guess, made by putting other elements into another crystal's structure, and relaxing or resizing it with learned potentials"}, "values": {"plasma_frequency_eV": 2.84, "rms_fermi_velocity_1e5_m_per_s": 4.9, "resistivity_times_mean_free_path_1e-16_ohm_m2": 31.4, "lowest_plasma_frequency_eV": 2.34, "highest_plasma_frequency_eV": 3.06, "resistivity_times_mean_free_path_along_best_axis_1e-16_ohm_m2": 28.5, "resistivity_times_mean_free_path_along_worst_axis_1e-16_ohm_m2": 39.6}, "ground_state": {"method": "r²SCAN", "program": "dft", "energy_above_hull_meV_per_atom": 0, "magnetic_order": "none"}, "notes_on_the_results": {"notes": ["The plasma frequency is 3.06 eV in the ab plane and 2.34 along c, with a root mean square of 2.84. On their own k-mesh, these sums have 0.28 states per eV and atom at the Fermi level.", "The resistivity times λ is 28.5 × 10⁻¹⁶ Ω m² in the ab plane and 39.6 along c, with a harmonic mean of 31.4."]}, "run_times": {"this_property": ["r²SCAN single point with band energies, 2 runs (9 atoms, 324 k-points): 19 s (bands at 48 k-points) and 29 s (bands at 96 k-points) on 4 vCPUs (AMD EPYC).", "r²SCAN single point with band energies, 3 runs (9 atoms, 324 k-points): from 10 s (bands at 231 k-points) to 21 s (bands at 320 k-points) on 16 vCPUs (AMD EPYC), summing to 47 s.", "BoltzTraP2, band interpolation and Boltzmann transport, 3 runs (9 atoms, 6 bands): from 4 s (231 irreducible k-points) to 5 s (96 irreducible k-points) on 4 vCPUs (AMD EPYC), summing to 14 s.", "Together these used 17 vCPU-minutes."]}}